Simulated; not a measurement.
{"formula": "YMgInGe2", "space_group": "P3m1", "property": "Bader charges", "method": {"name": "r²SCAN, with Bader's analysis of the density", "program": "our DFT code", "known_error": "In our tests on over 100 crystals, our DFT code's and VASP's mean charges of an element differed by 0.01 e in the median, and by about 0.3 e at most, in perchlorates, where our DFT code's match a calculation with all the electrons."}, "notes": ["Sites are numbered by element in the order of the structure's list, and are given only where an element's atoms differ by 0.05 e or more.", "A Bader charge is not an oxidation state: in a salt it's usually smaller, and in an alloy it also counts how the atoms share the space.", "Our own script averages the atoms' charges, and gives any maximum of the density on a bond between two like atoms of a non-metal or metalloid to those atoms.", "Electrons between the atoms, as in an electride, count as an atom's unless the density has a maximum there."], "structure": {"cell": {"a": 4.373, "c": 7.048}, "sites": [["Y", "1a", 0, 0, 0], ["Mg", "1b", "1/3", "2/3", 0.3481], ["In", "1c", "2/3", "1/3", 0.6197], ["Ge", "1b", "1/3", "2/3", 0.7635], ["Ge", "1c", "2/3", "1/3", 0.2262]], "relaxed_in": "r²SCAN", "starting_structure": "a guess, made by putting other elements into another crystal's structure, and relaxing or resizing it with learned potentials"}, "values": {"mean_charges_e": {"Y": 1.72, "Mg": 1.57, "In": 0.2, "Ge": -1.74}, "charges_of_unlike_sites_e": {"Ge1": -1.36, "Ge2": -2.12}, "mean_basin_volumes_Å3": {"Y": 16.9, "Mg": 6.9, "In": 25.5, "Ge": 33.8}}, "ground_state": {"method": "r²SCAN", "program": "our DFT code", "energy_above_hull_meV_per_atom": 0, "magnetic_order": "none"}, "run_times": {"this_property": ["Our DFT code, r²SCAN single point with Bader charges (5 atoms, 847 k-points): 19 s on 4 vCPUs (AMD EPYC)."]}}